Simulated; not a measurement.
{"subject": "Segregation of La to the Σ3 (112)[1-10] symmetric tilt boundary of Mo (bcc)", "series": ["Guests at the Σ3 (112)[1-10] symmetric tilt boundary of Mo (bcc), in which the guest changes", "La at the grain boundaries of Mo (bcc), in which the boundary changes", "La at the Σ3 (112)[1-10] symmetric tilt boundary of bcc metals, in which the host changes"], "method": "Plane-wave PAW r²SCAN, at a cutoff of 450 eV, with no spin–orbit coupling, zero-point energy or entropy. The periodic cell has 120 sites and one guest for every 0.73 nm² of the boundary, 8.9 Å from its images. Its size is fixed, and its second boundary, whose atoms are held, is 12.9 Å away. The learned potential PET-MAD proposed forms at the boundary from 18 starts. r²SCAN relaxed 3 of those forms, mostly the likeliest to be lowest. The perfect crystal, in a cell of 128 sites, was searched likewise. The starts had the guest both on sites and in holes, and an atom that it replaces goes to the perfect crystal. A guest beside a vacancy wasn't tried, and a large one may lie lower there. Relaxations ran to 0.015 eV/Å, looser than the program's default, on 6 k-points with a Gaussian smearing of 0.25 eV. Each energy is a single point on 30 k-points, at a smearing of 0.15 eV, with a search for lower electronic states, extrapolated to no smearing. In those the program solves a few k-points and interpolates to the rest, which isn't its default, and the search's trials take a coarser mesh. The other cells' meshes are about as dense. The other methods are such single points on r²SCAN's lowest structures, scaled to their own volume of Mo: PBEsol (300 eV, lengths × 0.9932) and RPBE (300 eV, lengths × 1.008). Neighbours are an element's atoms up to 1.25 times as far as its nearest. A segregation energy is a form's energy less that of the guest's lowest form in the perfect crystal, so a negative one means that the boundary binds it. Whether the guest would dissolve or precipitate isn't tested.", "known_errors": "In our tests on 14 cases in metals, twice the area moved the lowest segregation energy by 0.04 eV on average (6% of the mean size, and at most 0.20 eV), and the change in the work of separation by 0.05 eV on average (5% of the mean size, and at most 0.39 eV). Harder searches on other potentials found a form over 0.05 eV lower, in the bulk or at the boundary, in none of 40 random cases, and on the faces in 1 of 40.", "lab_check": "This sort missed its lab check, of segregation energies in metals. Differences between guests' enthalpies in one metal were off by 0.43 eV, or 139% of their measured size. The median of three of our higher-energy boundaries stood for a polycrystal. Ours is the lowest site's energy at 0 K, while a measurement is made hot, and averages over many sites.", "clean_boundary": {"method": "r²SCAN", "crystal": "bcc", "sigma": 3, "disorientation_deg": 60.0, "energy_J_m2": 0.627, "excess_volume_A": 0.07, "work_of_separation_J_m2": 5.64, "roomiest_hole_radius_A": 1.95, "roomiest_hole_radius_in_the_bulk_A": 1.76, "repeat_in_coincidence_cells": 1, "found_by": "A search of 3,682 trials on interatomic potentials, ranked by the learned PET-MAD, varied the grains' slide, the boundary's number of atoms and its repeat, at the crystal's composition. r²SCAN relaxed the lowest candidates, and this is the lowest of those that ended soundly, or the simplest that ties with it."}, "in_the_perfect_crystal": [{"form": "in place of Mo", "r²SCAN": {"site_without_the_guest": {"neighbours": "14 Mo at a mean 2.91 Å", "Voronoi_volume_A3": 15.6}, "guest_to_neighbours_A": {"Mo": [2.79, 2.79, 2.79, 2.79, 2.79, 2.79, 2.79, 2.79, 3.23, 3.23, 3.23, 3.23, 3.23, 3.23]}, "guest_Voronoi_volume_A3": 16.8, "largest_move_of_the_host_A": 0.08, "guest_Bader_charge_e": 0.42}}], "at_the_boundary": [{"form": "in place of Mo, 1.4 Å from the plane", "such_places_per_nm2": 16.45, "r²SCAN": {"site_without_the_guest": {"neighbours": "13 Mo at a mean 2.89 Å", "Voronoi_volume_A3": 15.9}, "guest_to_neighbours_A": {"Mo": [2.72, 2.82, 2.82, 2.82, 2.84, 2.84, 2.84, 2.92, 3.2, 3.21, 3.29, 3.29, 3.29]}, "guest_Voronoi_volume_A3": 17.6, "largest_move_of_the_host_A": 0.17, "guest_Bader_charge_e": 0.5, "segregation_energy_eV": -0.53}}, {"form": "in place of Mo, on the plane (the roomiest site)", "such_places_per_nm2": 8.22, "r²SCAN": {"site_without_the_guest": {"neighbours": "14 Mo at a mean 2.94 Å", "Voronoi_volume_A3": 16.2}, "guest_to_neighbours_A": {"Mo": [2.82, 2.84, 2.85, 2.85, 2.86, 2.86, 2.87, 2.87, 3.24, 3.24, 3.24, 3.24, 3.27, 3.27]}, "guest_Voronoi_volume_A3": 17.8, "largest_move_of_the_host_A": 0.11, "guest_Bader_charge_e": 0.51, "segregation_energy_eV": -0.24}}, {"form": "in place of Mo, 2.6 Å from the plane (the tightest site)", "such_places_per_nm2": 16.45, "r²SCAN": {"site_without_the_guest": {"neighbours": "14 Mo at a mean 2.91 Å", "Voronoi_volume_A3": 15.6}, "guest_to_neighbours_A": {"Mo": [2.74, 2.74, 2.76, 2.77, 2.79, 2.82, 2.83, 2.83, 3.23, 3.23, 3.24, 3.25, 3.27, 3.27]}, "guest_Voronoi_volume_A3": 16.7, "largest_move_of_the_host_A": 0.14, "guest_Bader_charge_e": 0.39, "segregation_energy_eV": -0.04}}], "lowest_form": {"segregation_energy_eV": {"r²SCAN": -0.53, "PBEsol": -0.43, "RPBE": -0.46}, "agreement": "The methods agree on the sign. In r²SCAN, PBEsol and RPBE the boundary binds the guest. They span 0.10 eV, or 19% of the largest."}, "cohesion": {"method": "The cell is parted at the weakest cut that was found for the clean boundary (others may be as weak) by 13 Å of vacuum, with a dipole correction, and relaxed. The change in the work of separation is the guest's energy on the faces less that in its lowest form at the boundary (Rice and Wang's measure), so a positive one strengthens it and a negative one embrittles it. This is ideal brittle parting, with no plasticity, and it matters only as far as the guest gathers there. r²SCAN relaxed 3 of the potential's forms on the faces.", "lab_check": "This sort passed its lab check, of the sign of a guest's effect on cohesion in metals. Most of those measurements are loose, and the size of the change is unchecked.", "with_the_guest_in_its_lowest_form_on_or_just_under_either_face": {"form": "in place of Mo, 0.8 Å beyond the outermost plane of a face", "r²SCAN": {"site_without_the_guest": {"neighbours": "8 Mo at a mean 2.80 Å"}, "guest_off_that_site_A": 0.82, "guest_to_neighbours_A": {"Mo": [2.97, 2.98, 3.16, 3.16, 3.3, 3.41, 3.41, 3.66]}, "largest_move_of_the_host_A": 0.13, "guest_Bader_charge_e": 1.03, "change_in_work_function_eV": -0.74, "segregation_energy_eV": -4.91}, "change_in_work_of_separation_eV_per_guest": {"r²SCAN": -4.38, "PBEsol": -4.11, "RPBE": -4.1}, "at_this_coverage": {"r²SCAN": {"J_m2": -0.96, "percent_of_the_clean_work": -17.1}}, "agreement": "The methods agree on the sign. In r²SCAN, PBEsol and RPBE it lowers the work of separation of the boundary. They span 0.28 eV, or 6% of the largest."}, "with_the_guest_left_where_that_cut_finds_it": {"form": "in place of Mo, 0.8 Å beyond the outermost plane of a face", "r²SCAN": {"site_without_the_guest": {"neighbours": "8 Mo at a mean 2.80 Å"}, "guest_off_that_site_A": 0.82, "guest_to_neighbours_A": {"Mo": [2.97, 2.98, 3.16, 3.16, 3.29, 3.41, 3.41, 3.66]}, "largest_move_of_the_host_A": 0.13, "guest_Bader_charge_e": 1.03, "change_in_work_function_eV": -0.74, "segregation_energy_eV": -4.86}, "change_in_work_of_separation_eV_per_guest": {"r²SCAN": -4.33, "PBEsol": -4.07, "RPBE": -4.05}, "at_this_coverage": {"r²SCAN": {"J_m2": -0.95, "percent_of_the_clean_work": -16.9}}, "agreement": "The methods agree on the sign. In r²SCAN, PBEsol and RPBE it lowers the work of this parting, which isn't the easiest. They span 0.28 eV, or 6% of the largest."}}, "structure": {"about": "The lowest form at the boundary, relaxed in r²SCAN, in Å, from the guest outwards. The boundary is normal to z.", "cell": [[8.912, 0.0, 0.0], [4.456, 8.186, 0.0], [0.0, 0.0, 25.87]], "atoms": "La 0.00 0.00 0.00; Mo 0.00 0.02 2.72; Mo 0.00 2.81 -0.20; Mo 2.34 -0.96 1.24; Mo -2.35 -0.96 1.24; Mo 2.27 0.89 -1.46; Mo -2.27 0.89 -1.46; Mo 0.00 -2.84 -0.20; Mo 0.00 -0.96 -2.76; Mo 2.30 1.84 1.26; Mo -2.30 1.84 1.26; Mo -2.26 -1.89 -1.46; Mo 2.26 -1.89 -1.46; Mo 0.00 1.81 -2.75; Mo 0.00 -2.69 2.55; Mo 0.00 2.73 2.55; Mo 2.22 -3.66 1.21; Mo -2.23 -3.66 1.21; Mo -4.46 -0.01 -0.17; Mo 2.23 3.59 -1.44; Mo -2.23 3.59 -1.44; Mo 2.24 0.92 3.84; Mo -2.25 0.92 3.84; Mo 0.00 -3.67 -2.74; Mo -2.23 -0.03 -4.01; Mo 2.24 -0.03 -4.01; Mo 2.23 -1.83 3.84; Mo -2.24 -1.83 3.83; Mo 4.45 0.00 2.59; Mo 0.00 -0.90 5.12; Mo 4.45 2.73 -0.18; Mo -4.46 -2.78 -0.19; Mo -4.45 -0.94 -2.73; Mo -2.22 2.71 -4.02; Mo 2.23 2.71 -4.02; Mo -2.23 -2.76 -4.01; Mo 2.24 -2.76 -4.01; Mo 0.00 0.89 -5.30; Mo 0.00 1.84 5.13; Mo 4.46 1.78 -2.72; Mo 0.00 -1.84 -5.28; Mo 2.22 3.64 3.83; Mo -2.23 3.64 3.83; Mo 4.45 2.74 2.56; Mo -4.46 -2.73 2.57; Mo 0.00 -3.63 5.11; Mo -4.45 -3.66 -2.75; Mo 0.00 3.61 -5.30; Mo -2.23 0.00 6.40; Mo 2.23 0.00 6.40; Mo -4.46 -0.91 5.12; Mo 4.46 0.88 -5.29; Mo -2.22 -0.93 -6.58; Mo 2.23 -0.93 -6.58; Mo 4.46 1.83 5.11; Mo -4.45 -1.84 -5.30; Mo -2.22 1.79 -6.58; Mo 2.23 1.79 -6.58; Mo -2.22 -2.72 6.39; Mo 2.23 -2.72 6.39; Mo -2.23 2.73 6.39; Mo 2.23 2.73 6.39; Mo -4.46 -3.64 5.11; Mo 0.00 0.91 7.68; Mo 4.46 3.60 -5.29; Mo -2.22 -3.66 -6.58; Mo 2.23 -3.66 -6.58; Mo 0.01 -0.03 -7.85; Mo 0.00 -1.83 7.69; Mo 0.00 2.71 -7.86; Mo 0.00 -2.76 -7.86; Mo 0.00 3.64 7.68; Mo 4.46 0.91 7.68; Mo -4.45 -0.03 -7.86; Mo -4.45 -1.82 7.68; Mo -2.23 -0.92 8.97; Mo 2.23 -0.92 8.97; Mo -2.23 1.81 8.96; Mo 2.23 1.81 8.97; Mo 4.46 2.70 -7.86; Mo -4.45 -2.76 -7.86; Mo -2.22 0.90 -9.14; Mo 2.23 0.90 -9.14; Mo -2.22 -1.82 -9.14; Mo 2.23 -1.82 -9.14; Mo 4.46 3.64 7.68; Mo -2.23 -3.64 8.97; Mo 2.23 -3.65 8.97; Mo -2.22 3.63 -9.14; Mo 2.23 3.63 -9.14; Mo 0.00 -0.01 10.24; Mo 0.01 -0.92 -10.38; Mo 0.01 1.81 -10.38; Mo 0.00 2.71 10.24; Mo 0.00 -2.74 10.24; Mo 0.01 -3.65 -10.38; Mo -4.45 -0.01 10.24; Mo -4.45 -0.92 -10.38; Mo 4.46 1.81 -10.38; Mo 4.46 2.72 10.24; Mo -4.45 -2.74 10.24; Mo -2.22 0.91 11.53; Mo 2.23 0.91 11.53; Mo -4.45 -3.65 -10.38; Mo -2.22 -1.82 11.52; Mo 2.23 -1.82 11.52; Mo -2.22 0.00 -11.74; Mo 2.23 0.00 -11.74; Mo -2.22 -2.73 -11.74; Mo -2.22 2.73 -11.74; Mo 2.23 -2.73 -11.74; Mo 2.23 2.73 -11.74; Mo -2.22 3.64 11.52; Mo 2.23 3.64 11.52; Mo 0.01 -0.92 12.77; Mo 0.01 1.81 12.77; Mo 0.01 -3.65 12.77; Mo -4.45 -0.92 12.77; Mo 4.46 1.81 12.77; Mo -4.45 -3.65 12.77"}, "run_times": ["relaxations with the learned potential PET-MAD, which propose the guest's sites, 3 runs (120 to 128 atoms): 87 to 160 s each on 16 vCPUs (Intel Xeon).", "r²SCAN relaxation, 9 runs (120 to 129 atoms): 177 to 4,428 s each on 8 vCPUs (AMD EPYC, Intel Xeon).", "r²SCAN single point, with a search for lower electronic states, in the DFT code, 6 runs (120 to 128 atoms): 340 to 1,025 s each on 16 vCPUs (AMD EPYC, Intel Xeon 6975P-C).", "PBEsol stresses of the perfect crystal, for its lattice, in the DFT code (1 atoms): 5 s on 16 vCPUs (AMD EPYC).", "PBEsol single point, with a search for lower electronic states, in the DFT code, 4 runs (120 to 128 atoms): 144 to 389 s each on 16 vCPUs (AMD EPYC, Intel Xeon).", "RPBE stresses of the perfect crystal, for its lattice, in the DFT code (1 atoms): 4 s on 16 vCPUs (AMD EPYC).", "RPBE single point, with a search for lower electronic states, in the DFT code, 4 runs (120 to 128 atoms): 100 to 395 s each on 16 vCPUs (AMD EPYC, AMD EPYC 9755).", "r²SCAN relaxation, in which at least one calculation stopped for want of memory, 5 runs: 344 to 2,381 s each on 8 vCPUs (AMD EPYC, Intel Xeon, Intel Xeon Platinum 8488C).", "r²SCAN relaxation (120 atoms): 177 s on 16 vCPUs (AMD EPYC).", "r²SCAN relaxation, 4 runs (120 to 121 atoms): 19 to 31 s each on one H100.", "r²SCAN single point, with a search for lower electronic states, in the DFT code (120 atoms): 69 s on one H200.", "r²SCAN single point, with a search for lower electronic states, in the DFT code, 2 runs (120 atoms): 89 to 108 s each on one H100.", "PBEsol single point, with a search for lower electronic states, in the DFT code, 2 runs (120 atoms): 28 to 36 s each on one H100.", "PBEsol single point, with a search for lower electronic states, in the DFT code (120 atoms): 33 s on one H200.", "RPBE single point, with a search for lower electronic states, in the DFT code, 2 runs (120 atoms): 30 to 35 s each on one H100.", "RPBE single point, with a search for lower electronic states, in the DFT code (120 atoms): 29 s on one H200."]}